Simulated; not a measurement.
{"subject": "Diffusion of Ta along the Σ3 (112)[1-10] symmetric tilt boundary of Rh (fcc)", "series": ["Solutes and the host's own atoms diffusing along the Σ3 (112)[1-10] symmetric tilt boundary of Rh (fcc), in which the moving element changes", "Diffusion of Ta along grain boundaries of Rh (fcc), in which the boundary changes", "Diffusion of Ta along the Σ3 (112)[1-10] symmetric tilt boundary of metals, in which the host changes"], "method": "Plane-wave PAW r²SCAN, at a cutoff of 450 eV, with no spin–orbit coupling, zero-point energy, tunnelling or entropy. The periodic cell has 128 sites and one defect, 8.5 Å from its images. Its size is fixed, as are the atoms at its second boundary, 12.6 Å away. The perfect crystal's cell has 108 sites, and meshes that are about as dense. A learned potential proposed the defect's forms and the hops between them, some of several atoms at once, within about 4.5 Å of the boundary. An optimiser of ours then relaxed on r²SCAN's forces the forms that might be lowest, and the forms and saddles of the lowest routes, aiming at 0.03 eV/Å, on 5 k-points and with a Gaussian smearing of 0.25 eV. Those runs had no spin. It passed by those of the host's hops that the potential, corrected by the case's DFT results, put about 0.3 eV or more under their route's top. Hops in which atoms pass from site to site in a ring round the cell were left out. Each relaxed hop was traced from end to end, in steps that move no atom by more than about 1 Å, so a short one may have no points but its ends and its top. No frequencies were calculated. Each energy is a single point on 33 k-points, with a search for lower electronic states, extrapolated from a smearing of 0.15 eV. There the program solves a few k-points and interpolates to the rest, and the search's trials take a coarser mesh. The other methods are such single points on r²SCAN's deciding structures, on 33 k-points, scaled to their own volume of Rh: PBEsol (360 eV, lengths × 0.9943) and RPBE (360 eV, lengths × 1.0142). Lengths, charges and moments are r²SCAN's. A route is a chain of hops that carries Ta on without end, at least partly along the named direction, and its migration barrier is its highest point over that defect's lowest form. A guest and its vacancy or extra atom travel together, within about half the cell's width, so routes on which they part are left out. Each activation energy counts from the lowest state in its own cell, so where the boundary binds the mover it can have a higher one than the crystal and still carry more. An activation energy adds the cost of forming that defect from the lowest state of Ta in the same cell, with the host's atoms taken from or given to the perfect crystal.", "known_errors": "In random cases without a gap, a second search, twice as hard and on another potential, changed the easiest direction's value by 0.03 eV on average (2% of the mean value), and by over 0.1 eV in 4 of 32, and the other direction's by 0.02 eV on average (1% of the mean value), and by over 0.1 eV in 3 of 32. In tests, mostly of metals' grain boundaries, a new search in a cell of about twice the area changed the easiest direction's value by 0.15 eV on average (8% of the mean value), and by over 0.1 eV in 7 of 12, and the other direction's by 0.13 eV on average (6% of the mean value), and by over 0.1 eV in 3 of 11. One ordered boundary or interface at 0 K isn't a real one, which is more disordered and has many routes.", "lab_check": "This sort missed its lab check, of activation energies in metals. Differences between guests in one metal were off by 0.41 eV, or 148% of their measured size. Differences between metals' self-diffusion were off by 0.50 eV, or 54% of their measured size. Most guests' measurements are of the triple product, which includes segregation, and were compared with the route's top over the guest in the perfect crystal. The median of three of our higher-energy boundaries stood for a polycrystal. Each was taken in its easiest direction, though a real polycrystal needs the harder ones too.", "clean_boundary": {"method": "r²SCAN", "crystal": "fcc", "sigma": 3, "disorientation_deg": 60.0, "energy_J_m2": 0.969, "excess_volume_A": 0.21, "work_of_separation_J_m2": 4.25, "roomiest_hole_radius_A": 2.03, "roomiest_hole_radius_in_the_bulk_A": 1.9, "repeat_in_coincidence_cells": 1, "found_by": "A search of 2,551 trials on interatomic potentials, ranked by the learned PET-MAD, varied the grains' slide, the boundary's number of atoms and its repeat, at the crystal's composition. r²SCAN relaxed the lowest candidates, and this is the lowest of those that ended soundly, or the simplest that ties with it."}, "in_the_perfect_crystal": [{"defect": "Ta on a site", "searched": {"PET-MAD": {"starts": 5, "forms": 1}, "r²SCAN": {"forms": 1}}, "forms": [{"form": "A", "Ta": {"neighbours_A": {"Rh": [2.69, 2.69, 2.69, 2.69, 2.69, 2.69, 2.69, 2.69, 2.69, 2.69, 2.69, 2.69]}, "next_atom_beyond_those_A": 3.8, "Voronoi_volume_A3": 13.7, "from_the_nearest_Rh_site_A": 0.0, "Bader_charge_e": 1.62}, "over_the_lowest_form_eV": {"r²SCAN": 0.0}}], "lowest_form_over_the_lowest_state_of_Ta_here_eV": {"r²SCAN": 0.0, "PBEsol": 0.0, "RPBE": 0.0}}, {"defect": "Ta in place of Rh, with one Rh vacancy", "searched": {"PET-MAD": {"starts": 20, "forms": 7, "paths": 21}, "r²SCAN": {"forms": 5, "paths": 2, "further_tops_looked_at": 3}}, "forms": [{"form": "A", "Ta": {"neighbours_A": {"Rh": [2.67, 2.67, 2.67, 2.67, 2.69, 2.69, 2.7, 2.7, 2.7, 2.71, 2.71, 2.74]}, "next_atom_beyond_those_A": 3.77, "Voronoi_volume_A3": 13.8, "from_the_nearest_Rh_site_A": 0.05, "Bader_charge_e": 1.63}, "emptiest_Rh_site_before_it_was_emptied": {"neighbours_A": {"Rh": [2.69, 2.69, 2.69, 2.69, 2.69, 2.69, 2.69, 2.69, 2.69, 2.69, 2.69, 2.69]}, "next_atom_beyond_those_A": 3.8, "Voronoi_volume_A3": 13.7}, "nearest_atom_to_that_site_now_A": 2.63, "Ta_to_that_A": 5.33, "over_the_lowest_form_eV": {"r²SCAN": 0.0}}, {"form": "B", "Ta": {"neighbours_A": {"Rh": [2.69, 2.69, 2.69, 2.69, 2.69, 2.69, 2.69, 2.69, 2.69, 2.69, 2.69, 2.69]}, "next_atom_beyond_those_A": 3.8, "Voronoi_volume_A3": 13.8, "from_the_nearest_Rh_site_A": 0.0, "Bader_charge_e": 1.63}, "emptiest_Rh_site_before_it_was_emptied": {"neighbours_A": {"Rh": [2.69, 2.69, 2.69, 2.69, 2.69, 2.69, 2.69, 2.69, 2.69, 2.69, 2.69, 2.69]}, "next_atom_beyond_those_A": 3.8, "Voronoi_volume_A3": 13.7}, "nearest_atom_to_that_site_now_A": 2.62, "Ta_to_that_A": 7.11, "over_the_lowest_form_eV": {"r²SCAN": 0.07}}, {"form": "C", "Ta": {"neighbours_A": {"Rh": [2.63, 2.63, 2.63, 2.63, 2.69, 2.69, 2.72, 2.72, 2.72, 2.72, 2.74]}, "next_atom_beyond_those_A": 3.7, "Voronoi_volume_A3": 14.8, "from_the_nearest_Rh_site_A": 0.08, "Bader_charge_e": 1.62}, "emptiest_Rh_site_before_it_was_emptied": {"neighbours_A": {"Rh": [2.69, 2.69, 2.69, 2.69, 2.69, 2.69, 2.69, 2.69, 2.69, 2.69, 2.69, 2.69]}, "next_atom_beyond_those_A": 3.8, "Voronoi_volume_A3": 13.7}, "nearest_atom_to_that_site_now_A": 2.6, "Ta_to_that_A": 2.6, "over_the_lowest_form_eV": {"r²SCAN": 0.15}}, {"form": "D", "Ta": {"neighbours_A": {"Rh": [2.68, 2.68, 2.68, 2.68, 2.69, 2.69, 2.69, 2.69, 2.69, 2.69, 2.71, 2.71]}, "next_atom_beyond_those_A": 3.79, "Voronoi_volume_A3": 13.8, "from_the_nearest_Rh_site_A": 0.0, "Bader_charge_e": 1.62}, "emptiest_Rh_site_before_it_was_emptied": {"neighbours_A": {"Rh": [2.69, 2.69, 2.69, 2.69, 2.69, 2.69, 2.69, 2.69, 2.69, 2.69, 2.69, 2.69]}, "next_atom_beyond_those_A": 3.8, "Voronoi_volume_A3": 13.7}, "nearest_atom_to_that_site_now_A": 2.64, "Ta_to_that_A": 4.65, "over_the_lowest_form_eV": {"r²SCAN": 0.18}}], "lowest_form_over_the_lowest_state_of_Ta_here_eV": {"r²SCAN": 1.7, "PBEsol": 1.94, "RPBE": 1.59}, "main_hops": [{"hop": 1, "between_forms": ["C", "C"], "atoms_that_move_A": [["Ta", 2.52]], "Ta_at_the_top": {"neighbours_A": {"Rh": [2.45, 2.45, 2.45, 2.45, 2.92, 2.92, 2.92, 2.92]}, "next_atom_beyond_those_A": 3.52, "Voronoi_volume_A3": 17.2, "Bader_charge_e": 1.61}, "top_over_its_two_ends_eV": {"r²SCAN": [1.72, 1.72]}, "top_over_the_lowest_form_eV": {"r²SCAN": 1.88}}, {"hop": 2, "between_forms": ["C", "D"], "atoms_that_move_A": [["Rh", 2.62]], "Rh_at_the_top": {"neighbours_A": {"Rh": [2.46, 2.47, 2.47, 2.47, 2.88, 2.89, 2.9, 2.93]}, "next_atom_beyond_those_A": 3.48, "Voronoi_volume_A3": 17.2, "Bader_charge_e": 0.06}, "top_over_its_two_ends_eV": {"r²SCAN": [1.86, 1.83]}, "top_over_the_lowest_form_eV": {"r²SCAN": 2.01}}], "lowest_route_in_any_direction": {"hops_in_a_repeat": 7, "repeat_A": 2.69, "highest_hop": 2, "migration_barrier_eV": {"r²SCAN": 2.01, "PBEsol": 2.12, "RPBE": 1.86}}}, {"defect": "Ta as an interstitial, or on a site beside an interstitial Rh atom", "not_calculated": "The learned potential put this defect's forms, and any routes that it found, over 1 eV above another's."}], "at_the_boundary": [{"defect": "Ta on a site", "searched": {"PET-MAD": {"starts": 22, "forms": 6}, "r²SCAN": {"forms": 3}}, "forms": [{"form": "A", "Ta": {"height_A": 4.28, "neighbours_A": {"Rh": [2.65, 2.65, 2.65, 2.68, 2.68, 2.7, 2.7, 2.72, 2.72, 2.73, 2.74, 2.76]}, "next_atom_beyond_those_A": 3.66, "Voronoi_volume_A3": 13.9, "from_the_nearest_Rh_site_A": 0.05, "Bader_charge_e": 1.63}, "over_the_lowest_form_eV": {"r²SCAN": 0.0}}], "lowest_form_over_the_lowest_state_of_Ta_here_eV": {"r²SCAN": 0.0, "PBEsol": 0.0, "RPBE": 0.0}}, {"defect": "Ta in place of Rh, with one Rh vacancy", "searched": {"PET-MAD": {"starts": 148, "forms": 126, "paths": 317}, "r²SCAN": {"forms": 18, "paths": 14, "further_tops_looked_at": 4}}, "forms": [{"form": "A", "Ta": {"height_A": 4.22, "neighbours_A": {"Rh": [2.65, 2.65, 2.66, 2.68, 2.68, 2.69, 2.69, 2.7, 2.7, 2.77, 2.77, 2.82]}, "next_atom_beyond_those_A": 3.61, "Voronoi_volume_A3": 14.0, "from_the_nearest_Rh_site_A": 0.12, "Bader_charge_e": 1.64}, "emptiest_Rh_site_before_it_was_emptied": {"height_A": 1.35, "neighbours_A": {"Rh": [2.59, 2.59, 2.64, 2.64, 2.64, 2.66, 2.66, 2.67, 2.67, 2.69, 2.69]}, "next_atom_beyond_those_A": 3.71, "Voronoi_volume_A3": 13.8}, "nearest_atom_to_that_site_now_A": 2.48, "Ta_to_that_A": 5.2, "over_the_lowest_form_eV": {"r²SCAN": 0.0}}, {"form": "B", "Ta": {"height_A": 1.8, "neighbours_A": {"Rh": [2.62, 2.62, 2.63, 2.69, 2.69, 2.75, 2.75, 2.83, 2.84, 2.92]}, "next_atom_beyond_those_A": 3.47, "Voronoi_volume_A3": 16.6, "from_the_nearest_Rh_site_A": 0.2, "Bader_charge_e": 1.6}, "emptiest_Rh_site_before_it_was_emptied": {"height_A": 0.53, "neighbours_A": {"Rh": [2.59, 2.59, 2.64, 2.64, 2.65, 2.65, 2.66, 2.69, 2.69, 2.72]}, "next_atom_beyond_those_A": 3.46, "Voronoi_volume_A3": 14.6}, "nearest_atom_to_that_site_now_A": 2.48, "Ta_to_that_A": 2.48, "over_the_lowest_form_eV": {"r²SCAN": 0.43}}, {"form": "C", "Ta": {"height_A": 0.39, "neighbours_A": {"Rh": [2.54, 2.57, 2.65, 2.66, 2.68, 2.72, 2.76, 2.77, 2.77]}, "next_atom_beyond_those_A": 3.18, "Voronoi_volume_A3": 16.2, "from_the_nearest_Rh_site_A": 0.2, "Bader_charge_e": 1.58}, "emptiest_Rh_site_before_it_was_emptied": {"height_A": 1.35, "neighbours_A": {"Rh": [2.59, 2.59, 2.64, 2.64, 2.64, 2.66, 2.66, 2.67, 2.67, 2.69, 2.69]}, "next_atom_beyond_those_A": 3.71, "Voronoi_volume_A3": 13.8}, "nearest_atom_to_that_site_now_A": 2.39, "Ta_to_that_A": 2.39, "over_the_lowest_form_eV": {"r²SCAN": 0.47}}, {"form": "D", "Ta": {"height_A": 1.17, "neighbours_A": {"Rh": [2.52, 2.6, 2.61, 2.67, 2.68, 2.72, 2.73, 2.74, 2.77, 2.77]}, "next_atom_beyond_those_A": 3.5, "Voronoi_volume_A3": 15.7, "from_the_nearest_Rh_site_A": 0.19, "Bader_charge_e": 1.58}, "emptiest_Rh_site_before_it_was_emptied": {"height_A": 0.53, "neighbours_A": {"Rh": [2.59, 2.59, 2.64, 2.64, 2.65, 2.65, 2.66, 2.69, 2.69, 2.72]}, "next_atom_beyond_those_A": 3.46, "Voronoi_volume_A3": 14.6}, "nearest_atom_to_that_site_now_A": 2.43, "Ta_to_that_A": 2.43, "over_the_lowest_form_eV": {"r²SCAN": 0.49}}, {"form": "E", "Ta": {"height_A": 0.49, "neighbours_A": {"Rh": [2.58, 2.58, 2.63, 2.65, 2.67, 2.67, 2.67, 2.69, 2.71, 2.75]}, "next_atom_beyond_those_A": 3.39, "Voronoi_volume_A3": 14.7, "from_the_nearest_Rh_site_A": 0.05, "Bader_charge_e": 1.59}, "emptiest_Rh_site_before_it_was_emptied": {"height_A": 1.35, "neighbours_A": {"Rh": [2.59, 2.59, 2.64, 2.64, 2.64, 2.66, 2.66, 2.67, 2.67, 2.69, 2.69]}, "next_atom_beyond_those_A": 3.71, "Voronoi_volume_A3": 13.8}, "nearest_atom_to_that_site_now_A": 2.48, "Ta_to_that_A": 4.58, "over_the_lowest_form_eV": {"r²SCAN": 0.52}}, {"form": "F", "Ta": {"height_A": 0.47, "neighbours_A": {"Rh": [2.58, 2.6, 2.64, 2.67, 2.68, 2.68, 2.68, 2.69, 2.7, 2.71]}, "next_atom_beyond_those_A": 3.37, "Voronoi_volume_A3": 14.7, "from_the_nearest_Rh_site_A": 0.08, "Bader_charge_e": 1.59}, "emptiest_Rh_site_before_it_was_emptied": {"height_A": 0.53, "neighbours_A": {"Rh": [2.59, 2.59, 2.64, 2.64, 2.65, 2.65, 2.66, 2.69, 2.69, 2.72]}, "next_atom_beyond_those_A": 3.46, "Voronoi_volume_A3": 14.6}, "nearest_atom_to_that_site_now_A": 2.51, "Ta_to_that_A": 4.33, "over_the_lowest_form_eV": {"r²SCAN": 0.54}}, {"form": "G", "Ta": {"height_A": 0.5, "neighbours_A": {"Rh": [2.59, 2.59, 2.62, 2.62, 2.65, 2.65, 2.68, 2.7, 2.71]}, "next_atom_beyond_those_A": 3.35, "Voronoi_volume_A3": 16.3, "from_the_nearest_Rh_site_A": 0.08, "Bader_charge_e": 1.6}, "emptiest_Rh_site_before_it_was_emptied": {"height_A": 1.97, "neighbours_A": {"Rh": [2.66, 2.67, 2.67, 2.69, 2.69, 2.69, 2.69, 2.72, 2.72, 2.72, 2.77]}, "next_atom_beyond_those_A": 3.74, "Voronoi_volume_A3": 14.8}, "nearest_atom_to_that_site_now_A": 2.61, "Ta_to_that_A": 2.73, "over_the_lowest_form_eV": {"r²SCAN": 0.6}}, {"form": "H", "Ta": {"height_A": 0.5, "neighbours_A": {"Rh": [2.58, 2.58, 2.65, 2.65, 2.65, 2.66, 2.66, 2.67, 2.71, 2.71]}, "next_atom_beyond_those_A": 3.43, "Voronoi_volume_A3": 14.5, "from_the_nearest_Rh_site_A": 0.04, "Bader_charge_e": 1.57}, "emptiest_Rh_site_before_it_was_emptied": {"height_A": 0.53, "neighbours_A": {"Rh": [2.59, 2.59, 2.64, 2.64, 2.65, 2.65, 2.66, 2.69, 2.69, 2.72]}, "next_atom_beyond_those_A": 3.46, "Voronoi_volume_A3": 14.6}, "nearest_atom_to_that_site_now_A": 2.49, "Ta_to_that_A": 3.47, "over_the_lowest_form_eV": {"r²SCAN": 0.64}}], "lowest_form_over_the_lowest_state_of_Ta_here_eV": {"r²SCAN": 1.41, "PBEsol": 1.57, "RPBE": 1.31}, "main_hops": [{"hop": 1, "between_forms": ["B", "G"], "atoms_that_move_A": [["Ta", 2.56]], "Ta_at_the_top": {"height_A": 0.82, "neighbours_A": {"Rh": [2.54, 2.54, 2.57, 2.57, 2.75, 2.8, 2.81]}, "next_atom_beyond_those_A": 3.19, "Voronoi_volume_A3": 17.6, "Bader_charge_e": 1.59}, "top_over_its_two_ends_eV": {"r²SCAN": [0.55, 0.38]}, "top_over_the_lowest_form_eV": {"r²SCAN": 0.98}}, {"hop": 2, "between_forms": ["C", "D"], "atoms_that_move_A": [["Ta", 2.23]], "Ta_at_the_top": {"height_A": 0.15, "neighbours_A": {"Rh": [2.4, 2.51, 2.59, 2.6, 2.69]}, "next_atom_beyond_those_A": 2.99, "Voronoi_volume_A3": 17.6, "Bader_charge_e": 1.59}, "top_over_its_two_ends_eV": {"r²SCAN": [0.73, 0.71]}, "top_over_the_lowest_form_eV": {"r²SCAN": 1.2}}, {"hop": 3, "between_forms": ["C", "F"], "atoms_that_move_A": [["Rh", 2.41]], "Rh_at_the_top": {"height_A": 0.39, "neighbours_A": {"Rh": [2.47, 2.51, 2.56, 2.58, 2.68, 2.72]}, "next_atom_beyond_those_A": 3.02, "Voronoi_volume_A3": 17.2, "Bader_charge_e": -0.04}, "top_over_its_two_ends_eV": {"r²SCAN": [0.76, 0.68]}, "top_over_the_lowest_form_eV": {"r²SCAN": 1.22}}, {"hop": 4, "between_forms": ["G", "one that isn't listed"], "atoms_that_move_A": [["Rh", 1.41]], "Rh_at_the_top": {"height_A": 1.57, "neighbours_A": {"Rh": [2.52, 2.53, 2.61, 2.64, 2.73, 3.02, 3.06, 3.13], "Ta": [3.0]}, "next_atom_beyond_those_A": 3.17, "Voronoi_volume_A3": 18.0, "Bader_charge_e": -0.04}, "top_over_the_lowest_form_eV": {"r²SCAN": 1.24}}, {"hop": 5, "between_forms": ["one that isn't listed", "D"], "atoms_that_move_A": [["Rh", 2.4]], "Rh_at_the_top": {"height_A": 0.48, "neighbours_A": {"Rh": [2.46, 2.52, 2.55, 2.63, 2.64, 2.84, 2.96], "Ta": [2.84]}, "next_atom_beyond_those_A": 3.32, "Voronoi_volume_A3": 17.1, "Bader_charge_e": -0.07}, "top_over_the_lowest_form_eV": {"r²SCAN": 1.24}}, {"hop": 6, "between_forms": ["E", "F"], "atoms_that_move_A": [["Rh", 2.45]], "Rh_at_the_top": {"height_A": 0.39, "neighbours_A": {"Rh": [2.45, 2.52, 2.57, 2.58, 2.68, 2.73, 3.0, 3.07]}, "next_atom_beyond_those_A": 3.32, "Voronoi_volume_A3": 17.4, "Bader_charge_e": 0.04}, "top_over_its_two_ends_eV": {"r²SCAN": [0.83, 0.8]}, "top_over_the_lowest_form_eV": {"r²SCAN": 1.35}}, {"hop": 7, "between_forms": ["H", "E"], "atoms_that_move_A": [["Rh", 2.48]], "Rh_at_the_top": {"height_A": 0.42, "neighbours_A": {"Rh": [2.45, 2.53, 2.55, 2.57, 2.67, 2.76, 2.96, 3.03]}, "next_atom_beyond_those_A": 3.31, "Voronoi_volume_A3": 17.2, "Bader_charge_e": 0.04}, "top_over_its_two_ends_eV": {"r²SCAN": [0.76, 0.88]}, "top_over_the_lowest_form_eV": {"r²SCAN": 1.4}}, {"hop": 8, "between_forms": ["one that isn't listed", "one that isn't listed"], "atoms_that_move_A": [["Rh", 2.48]], "Rh_at_the_top": {"height_A": 0.47, "neighbours_A": {"Rh": [2.43, 2.51, 2.55, 2.64, 2.66, 2.76, 2.92, 2.96]}, "next_atom_beyond_those_A": 3.32, "Voronoi_volume_A3": 17.1, "Bader_charge_e": 0.03}, "top_over_the_lowest_form_eV": {"r²SCAN": 1.41}}], "lowest_route_along_[1-10]": {"hops_in_a_repeat": 12, "repeat_A": {"[1-10]": 2.69, "[11-1]": 0.0}, "highest_hop": 5, "migration_barrier_eV": {"r²SCAN": 1.24, "PBEsol": 1.28, "RPBE": 1.13}}, "lowest_route_along_[11-1]": {"hops_in_a_repeat": 30, "repeat_A": {"[1-10]": 0.0, "[11-1]": 6.58}, "highest_hop": 8, "migration_barrier_eV": {"r²SCAN": 1.41, "PBEsol": 1.41, "RPBE": 1.27}}}, {"defect": "Ta as an interstitial, or on a site beside an interstitial Rh atom", "searched": {"PET-MAD": {"starts": 141, "forms": 35, "paths": 1266}, "r²SCAN": {"forms": 13, "paths": 10, "further_tops_looked_at": 44}}, "forms": [{"form": "A", "Ta": {"height_A": 2.75, "neighbours_A": {"Rh": [2.63, 2.68, 2.68, 2.73, 2.73, 2.74, 2.76, 2.76, 2.76, 2.76, 2.8, 2.8, 2.86]}, "next_atom_beyond_those_A": 3.71, "Voronoi_volume_A3": 14.2, "from_the_nearest_Rh_site_A": 0.07, "Bader_charge_e": 1.61}, "Rh_atom_farthest_off_a_site": {"height_A": 0.57, "neighbours_A": {"Rh": [2.35, 2.36, 2.36, 2.49, 2.49, 2.54, 2.54, 2.63], "Ta": [2.86]}, "next_atom_beyond_those_A": 3.38, "Voronoi_volume_A3": 12.4, "from_the_nearest_Rh_site_A": 1.97}, "Ta_to_that_A": 2.86, "host_atoms_well_off_their_sites": 1, "over_the_lowest_form_eV": {"r²SCAN": 0.0}}, {"form": "B", "Ta": {"height_A": 2.82, "neighbours_A": {"Rh": [2.62, 2.62, 2.67, 2.68, 2.68, 2.7, 2.7, 2.71, 2.72, 2.72, 2.74, 2.74]}, "next_atom_beyond_those_A": 3.71, "Voronoi_volume_A3": 13.8, "from_the_nearest_Rh_site_A": 0.06, "Bader_charge_e": 1.61}, "Rh_atom_farthest_off_a_site": {"height_A": 0.29, "neighbours_A": {"Rh": [2.31, 2.39, 2.41, 2.43, 2.45, 2.57, 2.57, 2.65]}, "next_atom_beyond_those_A": 3.14, "Voronoi_volume_A3": 12.7, "from_the_nearest_Rh_site_A": 1.89}, "Ta_to_that_A": 4.33, "host_atoms_well_off_their_sites": 1, "over_the_lowest_form_eV": {"r²SCAN": 0.09}}, {"form": "C", "Ta": {"height_A": 0.53, "neighbours_A": {"Rh": [2.61, 2.61, 2.61, 2.64, 2.67, 2.68, 2.7, 2.7, 2.73, 2.8, 3.13]}, "next_atom_beyond_those_A": 3.54, "Voronoi_volume_A3": 14.9, "from_the_nearest_Rh_site_A": 0.03, "Bader_charge_e": 1.61}, "Rh_atom_farthest_off_a_site": {"height_A": 0.61, "neighbours_A": {"Rh": [2.33, 2.34, 2.36, 2.5, 2.51, 2.52, 2.53, 2.64, 2.84]}, "next_atom_beyond_those_A": 3.39, "Voronoi_volume_A3": 12.4, "from_the_nearest_Rh_site_A": 1.94}, "Ta_to_that_A": 4.44, "host_atoms_well_off_their_sites": 1, "over_the_lowest_form_eV": {"r²SCAN": 0.19}}, {"form": "D", "Ta": {"height_A": 0.64, "neighbours_A": {"Rh": [2.5, 2.52, 2.56, 2.59, 2.6, 2.65, 2.67, 2.76, 2.93, 3.09]}, "next_atom_beyond_those_A": 3.15, "Voronoi_volume_A3": 14.7, "from_the_nearest_Rh_site_A": 0.31, "Bader_charge_e": 1.61}, "Rh_atom_farthest_off_a_site": {"height_A": 0.59, "neighbours_A": {"Rh": [2.33, 2.36, 2.36, 2.5, 2.52, 2.54, 2.63, 2.89], "Ta": [2.52]}, "next_atom_beyond_those_A": 3.36, "Voronoi_volume_A3": 12.5, "from_the_nearest_Rh_site_A": 1.94}, "Ta_to_that_A": 2.52, "host_atoms_well_off_their_sites": 1, "over_the_lowest_form_eV": {"r²SCAN": 0.29}}, {"form": "E", "Ta": {"height_A": 0.32, "neighbours_A": {"Rh": [2.54, 2.57, 2.57, 2.61, 2.61, 2.63, 2.78, 2.83, 2.84, 2.85, 3.05]}, "next_atom_beyond_those_A": 3.29, "Voronoi_volume_A3": 14.8, "from_the_nearest_Rh_site_A": 0.4, "Bader_charge_e": 1.6}, "Rh_atom_farthest_off_a_site": {"height_A": 0.64, "neighbours_A": {"Rh": [2.32, 2.34, 2.37, 2.52, 2.53, 2.53, 2.65, 2.78], "Ta": [2.57]}, "next_atom_beyond_those_A": 3.37, "Voronoi_volume_A3": 12.5, "from_the_nearest_Rh_site_A": 1.91}, "Ta_to_that_A": 2.57, "host_atoms_well_off_their_sites": 1, "over_the_lowest_form_eV": {"r²SCAN": 0.38}}, {"form": "F", "Ta": {"height_A": 0.55, "neighbours_A": {"Rh": [2.31, 2.38, 2.43, 2.48, 2.48, 2.58, 2.59, 2.76, 2.89]}, "next_atom_beyond_those_A": 3.11, "Voronoi_volume_A3": 12.8, "from_the_nearest_Rh_site_A": 1.84, "Bader_charge_e": 1.51}, "over_the_lowest_form_eV": {"r²SCAN": 0.41}}], "lowest_form_over_the_lowest_state_of_Ta_here_eV": {"r²SCAN": 2.83, "PBEsol": 3.01, "RPBE": 2.58}, "main_hops": [{"hop": 1, "between_forms": ["E", "F"], "atoms_that_move_A": [["Ta", 2.12], ["Rh", 2.1]], "Ta_at_the_top": {"height_A": 0.02, "neighbours_A": {"Rh": [2.37, 2.38, 2.38, 2.57, 2.6, 2.61, 2.65]}, "next_atom_beyond_those_A": 2.95, "Voronoi_volume_A3": 14.1, "Bader_charge_e": 1.58}, "top_over_its_two_ends_eV": {"r²SCAN": [0.35, 0.31]}, "top_over_the_lowest_form_eV": {"r²SCAN": 0.73}}, {"hop": 2, "between_forms": ["C", "C"], "atoms_that_move_A": [["Rh", 2.65]], "Rh_at_the_top": {"height_A": 0.13, "neighbours_A": {"Rh": [2.28, 2.32, 2.44, 2.44, 2.55]}, "next_atom_beyond_those_A": 2.89, "Voronoi_volume_A3": 14.1, "Bader_charge_e": 0.07}, "top_over_its_two_ends_eV": {"r²SCAN": [0.57, 0.57]}, "top_over_the_lowest_form_eV": {"r²SCAN": 0.76}}, {"hop": 3, "between_forms": ["F", "D"], "atoms_that_move_A": [["Rh", 1.84], ["Ta", 1.81]], "Ta_at_the_top": {"height_A": 0.68, "neighbours_A": {"Rh": [2.29, 2.4, 2.4, 2.48, 2.59, 2.62, 2.63]}, "next_atom_beyond_those_A": 2.89, "Voronoi_volume_A3": 13.6, "Bader_charge_e": 1.54}, "top_over_its_two_ends_eV": {"r²SCAN": [0.4, 0.52]}, "top_over_the_lowest_form_eV": {"r²SCAN": 0.81}}], "lowest_route_along_[1-10]": {"hops_in_a_repeat": 9, "repeat_A": {"[1-10]": 2.69, "[11-1]": 0.0}, "highest_hop": 2, "migration_barrier_eV": {"r²SCAN": 0.76, "PBEsol": 0.77, "RPBE": 0.7}}, "lowest_route_along_[11-1]": {"hops_in_a_repeat": 10, "repeat_A": {"[1-10]": 5.38, "[11-1]": 6.58}, "highest_hop": 3, "migration_barrier_eV": {"r²SCAN": 0.81, "PBEsol": 0.86, "RPBE": 0.74}}}], "result": {"in the perfect crystal": {"carried_in_r²SCAN_by": "Ta in place of Rh, with one Rh vacancy", "activation_energy_eV": {"r²SCAN": 3.71, "PBEsol": 4.05, "RPBE": 3.45}}, "along [1-10]": {"carried_in_r²SCAN_by": "Ta in place of Rh, with one Rh vacancy", "activation_energy_eV": {"r²SCAN": 2.65, "PBEsol": 2.85, "RPBE": 2.44}}, "along [11-1]": {"carried_in_r²SCAN_by": "Ta in place of Rh, with one Rh vacancy", "activation_energy_eV": {"r²SCAN": 2.81, "PBEsol": 2.98, "RPBE": 2.57}}, "segregation_energy_eV_negative_if_bound": {"r²SCAN": -0.1, "PBEsol": -0.11, "RPBE": -0.09}, "easiest_top_over_the_lowest_state_in_the_perfect_crystal_eV": {"r²SCAN": 2.54, "PBEsol": 2.74, "RPBE": 2.35}, "easiest_direction_less_the_perfect_crystal_eV": {"r²SCAN": -1.07, "PBEsol": -1.2, "RPBE": -1.01}, "agreement": "The methods agree on the sign. In r²SCAN, PBEsol and RPBE the activation energy is lower along the boundary. They span 0.19 eV, or 16% of the largest.", "with_the_segregation_energy_counted": {"about": "That difference plus the segregation energy is the change in the activation energy of the flux of Ta, while it's dilute and in equilibrium with the perfect crystal. A strongly bound one soon fills its sites, and then gains less.", "easiest_direction_less_the_perfect_crystal_eV": {"r²SCAN": -1.17, "PBEsol": -1.31, "RPBE": -1.1}, "agreement": "The methods agree on the sign. In r²SCAN, PBEsol and RPBE that flux has a lower activation energy along the boundary. They span 0.21 eV, or 16% of the largest."}, "log10_rates": {"about": "The common logarithm of (kT/h) exp(−E/kT), per second, with that activation energy as E. The prefactor is assumed, and entropies and correlation are left out, so it may be off by a few powers of ten.", "at_100_C": {"easiest direction": {"r²SCAN": -22.9, "PBEsol": -25.6, "RPBE": -20.1, "spread": 5.5}, "perfect crystal": {"r²SCAN": -37.2, "PBEsol": -41.8, "RPBE": -33.7, "spread": 8.1}}, "at_400_C": {"easiest direction": {"r²SCAN": -6.7, "PBEsol": -8.2, "RPBE": -5.1, "spread": 3.1}, "perfect crystal": {"r²SCAN": -14.6, "PBEsol": -17.2, "RPBE": -12.7, "spread": 4.5}}}}, "structures": {"of": "Ta in place of Rh, with one Rh vacancy, at the boundary, relaxed in r²SCAN", "cell_A": [[5.3749, 6.5829, 0.0], [-5.3749, 6.5829, 0.0], [0.0, 0.0, 25.2378]], "boundary_at_z_A": 12.62, "symbols": "Rh Rh Rh Rh Rh Rh Rh Rh Rh Rh Rh Rh Rh Rh Rh Rh Rh Rh Rh Rh Rh Rh Rh Rh Rh Rh Rh Rh Rh Rh Rh Rh Rh Rh Rh Rh Rh Rh Rh Rh Rh Rh Rh Rh Rh Rh Rh Rh Rh Rh Rh Rh Rh Rh Rh Rh Rh Rh Rh Rh Rh Rh Rh Rh Rh Rh Rh Rh Rh Rh Rh Rh Rh Rh Rh Rh Rh Rh Rh Rh Rh Rh Rh Rh Rh Rh Rh Rh Rh Rh Rh Rh Rh Rh Rh Rh Rh Rh Rh Rh Rh Rh Rh Rh Rh Rh Rh Rh Rh Rh Rh Rh Rh Rh Rh Rh Rh Rh Rh Rh Rh Rh Rh Rh Rh Rh Ta", "lowest_form_A": [[-2.02, 8.16, 0.53], [-0.67, 12.62, 1.35], [-2.02, 10.4, 1.97], [-2.02, 7.1, 23.27], [-0.67, 9.33, 23.89], [-2.02, 11.45, 24.7], [0.67, 1.58, 0.53], [2.02, 6.04, 1.35], [0.67, 3.81, 1.97], [0.67, 0.52, 23.27], [2.02, 2.74, 23.89], [0.67, 4.87, 24.7], [0.67, 8.16, 0.53], [2.02, 12.62, 1.35], [0.67, 10.4, 1.97], [0.67, 7.1, 23.27], [2.02, 9.33, 23.89], [0.67, 11.45, 24.7], [3.36, 8.16, 0.53], [4.7, 12.62, 1.35], [3.36, 10.4, 1.97], [3.36, 7.1, 23.27], [4.7, 9.33, 23.89], [3.36, 11.45, 24.7], [-0.67, 8.24, 2.82], [-2.02, 12.61, 3.65], [-0.67, 10.43, 4.35], [-2.02, 8.22, 5.15], [-0.68, 12.64, 5.98], [-2.02, 10.44, 6.67], [-0.67, 8.25, 7.48], [-0.67, 10.46, 8.96], [-2.02, 8.24, 9.81], [-0.65, 12.71, 10.72], [-2.02, 10.45, 11.25], [-0.68, 8.32, 12.09], [-0.68, 11.53, 13.16], [-2.02, 7.05, 13.91], [-0.67, 9.3, 14.6], [-2.02, 11.48, 15.43], [-0.67, 7.1, 16.22], [-2.02, 9.29, 16.95], [-0.67, 11.48, 17.75], [-2.02, 7.1, 18.54], [-0.67, 9.3, 19.28], [-2.02, 11.5, 20.07], [-0.67, 7.11, 20.89], [-2.02, 9.3, 21.59], [-0.67, 11.51, 22.42], [2.02, 1.65, 2.82], [0.66, 6.04, 3.63], [2.01, 3.85, 4.35], [0.67, 1.66, 5.16], [2.02, 6.06, 5.98], [0.68, 3.88, 6.67], [2.01, 1.66, 7.48], [0.68, 6.06, 8.32], [2.01, 3.87, 8.96], [0.65, 1.65, 9.84], [1.99, 6.13, 10.72], [0.68, 3.85, 11.25], [2.02, 1.74, 12.09], [2.02, 4.94, 13.16], [0.66, 0.49, 13.91], [2.01, 2.72, 14.6], [0.66, 4.89, 15.41], [2.01, 0.51, 16.22], [0.67, 2.7, 16.95], [2.01, 4.9, 17.75], [0.67, 0.51, 18.55], [2.02, 2.72, 19.28], [0.67, 4.92, 20.08], [2.01, 0.52, 20.89], [0.67, 2.72, 21.59], [2.01, 4.93, 22.42], [2.02, 8.23, 2.82], [0.68, 12.62, 3.63], [2.01, 10.43, 4.34], [0.67, 8.24, 5.16], [2.01, 12.64, 5.97], [0.66, 10.46, 6.67], [2.02, 8.25, 7.49], [0.66, 12.65, 8.32], [2.02, 10.45, 9.02], [0.69, 8.23, 9.84], [2.05, 12.64, 10.68], [0.66, 10.44, 11.25], [2.03, 8.43, 12.1], [2.05, 11.49, 13.08], [0.68, 7.07, 13.91], [2.01, 9.29, 14.6], [0.68, 11.47, 15.41], [2.01, 7.1, 16.23], [0.67, 9.29, 16.95], [2.02, 11.48, 17.75], [0.67, 7.1, 18.55], [2.01, 9.3, 19.28], [0.67, 11.5, 20.08], [2.02, 7.11, 20.89], [0.67, 9.3, 21.59], [2.02, 11.51, 22.42], [4.7, 8.23, 2.82], [3.36, 12.61, 3.65], [4.7, 10.43, 4.34], [3.36, 8.24, 5.17], [4.7, 12.64, 5.97], [3.36, 10.44, 6.69], [4.7, 8.25, 7.49], [3.36, 12.63, 8.32], [4.69, 10.45, 9.02], [3.36, 8.32, 9.86], [4.67, 12.64, 10.68], [4.68, 8.44, 12.1], [4.66, 11.49, 13.08], [3.36, 7.09, 13.91], [4.7, 9.3, 14.6], [3.36, 11.47, 15.4], [4.7, 7.1, 16.23], [3.36, 9.29, 16.95], [4.7, 11.48, 17.75], [3.36, 7.1, 18.55], [4.7, 9.3, 19.28], [3.36, 11.5, 20.08], [4.7, 7.11, 20.89], [3.36, 9.3, 21.59], [4.7, 11.51, 22.42], [-2.02, 12.67, 8.4]], "top_of_the_easiest_route_A": [[-2.02, 8.16, 0.53], [-0.67, 12.62, 1.35], [-2.02, 10.4, 1.97], [-2.02, 7.1, 23.27], [-0.67, 9.33, 23.89], [-2.02, 11.45, 24.7], [0.67, 1.58, 0.53], [2.02, 6.04, 1.35], [0.67, 3.81, 1.97], [0.67, 0.52, 23.27], [2.02, 2.74, 23.89], [0.67, 4.87, 24.7], [0.67, 8.16, 0.53], [2.02, 12.62, 1.35], [0.67, 10.4, 1.97], [0.67, 7.1, 23.27], [2.02, 9.33, 23.89], [0.67, 11.45, 24.7], [3.36, 8.16, 0.53], [4.7, 12.62, 1.35], [3.36, 10.4, 1.97], [3.36, 7.1, 23.27], [4.7, 9.33, 23.89], [3.36, 11.45, 24.7], [-0.66, 8.23, 2.82], [-2.01, 12.6, 3.65], [-0.66, 10.41, 4.34], [-2.0, 8.23, 5.17], [-0.65, 12.62, 5.96], [-1.99, 10.42, 6.7], [-0.64, 8.23, 7.5], [-1.98, 12.61, 8.31], [-0.65, 10.44, 9.07], [-1.98, 8.24, 9.83], [-0.61, 12.63, 10.64], [-0.62, 8.23, 12.09], [-1.53, 12.78, 13.09], [-2.03, 7.12, 13.97], [-0.7, 9.38, 14.53], [-2.05, 11.53, 15.36], [-0.7, 7.14, 16.27], [-2.03, 9.33, 16.93], [-0.71, 11.51, 17.74], [-2.04, 7.13, 18.57], [-0.69, 9.32, 19.27], [-2.03, 11.51, 20.08], [-0.68, 7.12, 20.88], [-2.02, 9.31, 21.59], [-0.68, 11.52, 22.42], [2.02, 1.65, 2.82], [0.68, 6.02, 3.65], [2.03, 3.83, 4.35], [0.69, 1.64, 5.16], [2.04, 6.03, 5.97], [0.69, 3.84, 6.67], [2.04, 1.65, 7.49], [0.71, 6.04, 8.31], [2.07, 3.86, 9.06], [0.72, 1.67, 9.79], [2.08, 6.05, 10.73], [0.66, 3.82, 11.25], [2.01, 1.7, 12.08], [1.77, 4.88, 13.22], [0.68, 0.52, 13.98], [2.0, 2.73, 14.61], [0.61, 4.93, 15.48], [1.99, 0.54, 16.27], [0.64, 2.72, 16.94], [2.0, 4.93, 17.75], [0.64, 0.53, 18.56], [2.0, 2.74, 19.27], [0.66, 4.93, 20.08], [2.0, 0.54, 20.89], [0.66, 2.73, 21.59], [2.01, 4.93, 22.42], [2.02, 8.23, 2.82], [0.68, 12.6, 3.65], [2.02, 10.42, 4.34], [0.69, 8.22, 5.16], [2.04, 12.62, 5.95], [0.7, 10.42, 6.67], [2.04, 8.22, 7.49], [0.7, 12.62, 8.28], [2.03, 10.42, 9.0], [0.7, 8.24, 9.84], [2.04, 12.63, 10.64], [0.68, 10.39, 11.37], [2.11, 8.25, 12.2], [1.98, 11.58, 13.16], [0.67, 7.1, 14.0], [2.0, 9.34, 14.59], [0.61, 11.51, 15.39], [2.0, 7.12, 16.21], [0.64, 9.32, 16.93], [1.98, 11.5, 17.75], [0.66, 7.12, 18.56], [2.0, 9.32, 19.27], [0.65, 11.51, 20.08], [2.01, 7.12, 20.9], [0.66, 9.31, 21.59], [2.01, 11.52, 22.42], [4.71, 8.23, 2.82], [3.37, 12.61, 3.65], [4.71, 10.42, 4.35], [3.37, 8.23, 5.16], [4.72, 12.62, 5.96], [3.37, 10.42, 6.68], [4.73, 8.22, 7.48], [3.38, 12.6, 8.28], [4.73, 10.42, 8.98], [3.38, 8.22, 9.83], [4.72, 12.62, 10.62], [3.37, 10.4, 11.28], [4.73, 8.35, 12.12], [4.61, 11.59, 13.14], [4.65, 9.32, 14.59], [3.31, 11.51, 15.44], [4.66, 7.11, 16.19], [3.33, 9.3, 16.93], [4.67, 11.52, 17.77], [3.34, 7.12, 18.54], [4.68, 9.32, 19.27], [3.33, 11.51, 20.07], [4.69, 7.12, 20.9], [3.35, 9.31, 21.59], [4.7, 11.52, 22.42], [-1.91, 10.44, 11.52]]}, "run_times": ["search for forms and paths on the learned potential PET-MAD, 24 runs (107 to 129 atoms): 2 to 3,156 s each on 8 vCPUs (AMD EPYC, Intel Xeon).", "search for forms and paths on the learned potential PET-MAD, 2 runs (127 to 129 atoms): 1,361 to 4,994 s each on 16 vCPUs (AMD EPYC, Intel Xeon).", "force constants on the learned potential PET-MAD, from which DFT's optimiser starts, 23 runs (127 to 129 atoms): 33 to 194 s each on 8 vCPUs (AMD EPYC, Intel Xeon).", "r²SCAN relaxations of forms, paths and saddles in the DFT code, 28 runs (127 to 129 atoms): 12 to 135 s each on one H100.", "r²SCAN single point, with a search for lower electronic states, in the DFT code, 33 runs (107 to 129 atoms): 33 to 65 s each on one H100.", "PBEsol stresses of the perfect crystal, for its lattice, in the DFT code (1 atoms): 6 s on 16 vCPUs (AMD EPYC).", "PBEsol single point, with a search for lower electronic states, in the DFT code, 10 runs (127 to 129 atoms): 21 to 26 s each on one H100.", "RPBE stresses of the perfect crystal, for its lattice, in the DFT code (1 atoms): 5 s on 16 vCPUs (AMD EPYC).", "RPBE single point, with a search for lower electronic states, in the DFT code, 10 runs (127 to 129 atoms): 22 to 28 s each on one H100.", "r²SCAN single point, with a search for lower electronic states, in the DFT code, 2 runs (108 to 128 atoms): 39 to 41 s each on one H200.", "PBEsol single point, with a search for lower electronic states, in the DFT code (128 atoms): 24 s on one H200.", "RPBE single point, with a search for lower electronic states, in the DFT code (128 atoms): 21 s on one H200.", "r²SCAN relaxations of forms, paths and saddles in the DFT code, 8 runs (107 to 108 atoms): 324 to 1,545 s each on 8 vCPUs (AMD EPYC 9755, Intel Xeon, Intel Xeon Platinum 8259CL).", "PBEsol single point, with a search for lower electronic states, in the DFT code, 4 runs (107 to 108 atoms): 139 to 606 s each on 8 vCPUs (AMD EPYC, AMD EPYC 9755).", "RPBE single point, with a search for lower electronic states, in the DFT code, 4 runs (107 to 108 atoms): 259 to 507 s each on 8 vCPUs (AMD EPYC, AMD EPYC 9755)."]}